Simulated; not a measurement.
{"material": "Pca2₁ HfO₂(110) on P4mm BaTiO₃(110)", "family": "junctions of semiconductors and insulators", "design": {"substrate": "BaTiO3", "film": "HfO2 Pca2_1", "fit": 1}, "method": "One abrupt interface between two stoichiometric slabs in vacuum, at 0 K, with the film strained to the substrate. Indices are on the axes of each space group's standard setting. Each crystal was relaxed beforehand in r²SCAN+rVV10 in VASP. The learned potential PET-MAD ranked its faces and endings, and with D3 chose the arrangement, and but for magnetic metals and some other magnets set the film's thinning and inner displacements and each slab's far face, which DFT holds as they are. r²SCAN+rVV10 in our DFT code (PAW, 480 eV, dipole correction) relaxed up to 6 Å on each side of the interface, and the same atoms of each slab alone, for up to three pairs of endings. The values are those of the pair with the highest work of separation less the cost of its two cuts, which is the potential's less what the bare slabs gain in DFT. Band edges are those of the unstrained bulk crystals in HSE06, plus any spin–orbit shift from r²SCAN in VASP, lined up by the atoms' potentials in each slab's middle, and followed to the interface along any field there.", "check_against_measurements": {"summary": "The valence offsets were compared with published measurements on 103 pairs, whatever face was measured, and the conduction offsets on 40, many of them derived from measured gaps. They were 0.91 and 0.93 eV off (root mean square). Half of the valence offsets were within 0.38 eV, but 19 missed by over 1 eV, and the worst by 3.9 eV. Sorted afterwards, those with a face that is said to be made neutral by a partly filled plane, or with a warning of a field, did no better than predicting no change, and those with a gap of over 6 eV were about 1.2 eV off. The work and the dipole are unchecked. About a fifth of the library was added after this comparison: most of its magnets, ordered alloys and semimetals, every crystal of over 24 atoms, and those with Pr, Nd or a noble gas.", "properties": {"valence offset": {"bar": "missed, with a mean error in a change of 0.92 eV, against a bar of 0.35 and 1.76 for predicting no change", "least_change_taken_as_resolved": "0.95 eV"}, "conduction offset": {"bar": "missed, with a mean error in a change of 0.70 eV, against a bar of 0.35 and 1.42 for predicting no change", "least_change_taken_as_resolved": "0.95 eV"}}}, "warnings": ["Nothing tests how far the two crystals would react in time, or whether this interface could be grown. Other faces, endings or oxygen contents can give very different values."], "caution": "Some of these results are doubtful; see the notes after them.", "substrate": {"formula": "BaTiO3", "space_group": "P4mm", "lattice_lengths_A": [3.976, 3.976, 4.038], "face": "(110)", "cells_in_the_ending": 1, "outer_planes_before_relaxing": "O, BaTiO at 1.4 Å, O₂ at 2.8 Å (the cut goes through a plane of O₂, and leaves it partly filled, with O)", "on_the_relaxed_bare_face": "each element's outermost atom lies at a depth of 0.0 Å for O, 1.0 Å for Ba and 1.2 Å for Ti", "hse06_gap_eV": 3.28, "r2scan_rvv10_gap_without_spin_orbit_coupling_eV": 2.21, "spin_orbit_coupling_included": true, "bare_ionisation_energy_eV": 6.91, "bare_electron_affinity_eV": 3.62}, "film": {"formula": "HfO2", "space_group": "Pca2_1", "lattice_lengths_A": [5.223, 5.015, 5.037], "face": "(110)", "cells_in_the_ending": 1, "outer_planes_before_relaxing": "HfO₃, Hf at 0.4 Å, O at 0.9 Å, O at 1.3 Å", "on_the_relaxed_bare_face": "each element's outermost atom lies at a depth of 0.0 Å for O and 0.8 Å for Hf", "note": "The lattice lengths are the unstrained crystal's, and the bare levels the strained film's.", "hse06_gap_eV": 6.04, "r2scan_rvv10_gap_without_spin_orbit_coupling_eV": 4.95, "spin_orbit_coupling_included": true, "bare_ionisation_energy_eV": 7.71, "bare_electron_affinity_eV": 1.67}, "fit": "2 cells of HfO₂(110) on 3 of BaTiO₃(110), with [1-10] along [1-11], in 68.1 Å² and 225 atoms; the film is strained by −2.1% and −4.6% in the plane and +2.9% along its normal", "values": {"valence_offset_eV": -0.03, "conduction_offset_eV": 2.73, "work_of_separation_J_per_m2": 2.04, "shortest_distance_across_A": 1.94, "interface_dipole_eV": 0.78, "alignment": "between types I and II, as the two valence edges are nearly level"}, "standard_errors": {"work_of_separation_J_per_m2": 0.11, "valence_offset_eV": 0.29, "conduction_offset_eV": 0.29, "interface_dipole_eV": 0.53, "shortest_distance_across_A": 0.02}, "definitions": {"valence_offset_eV": "The film's valence edge less the substrate's.", "conduction_offset_eV": "The film's conduction edge less the substrate's.", "work_of_separation_J_per_m2": "The energy to part the interface into two relaxed slabs, with the film still strained.", "shortest_distance_across_A": "The shortest distance between an atom of the substrate and one of the film.", "interface_dipole_eV": "How far joining raises the film's levels against the substrate's, from where a common vacuum level puts them.", "standard_errors": "Rough allowances for tied endings, a field in a slab, charge in r²SCAN's bands or a semimetal's gap on the k-mesh. They aren't statistical, and leave out the method's own error."}, "search": ["the learned potential PET-MAD, with D3's dispersion, relaxed 32 placings of 2 pairs of endings, and has a work of separation of 1.94 J/m² for this one", "BaTiO₃ ends, before relaxing and in one cell of its face, in O, BaTiO at 1.4 Å, O₂ at 2.8 Å (the cut goes through a plane of O₂, and leaves it partly filled, with O)", "HfO₂ ends, before relaxing and in one cell of its face, in HfO₃, Hf at 0.4 Å, O at 0.9 Å, O at 1.3 Å"], "other_endings": ["in the same DFT with HfO₂ ending in O, Hf₂O at 0.6 Å, O₂ at 0.9 Å, HfO₃ at 2.4 Å, which ranks 0.13 J/m² behind: valence offset −0.61 eV, conduction offset +2.14 eV, dipole −0.28 eV and work of separation 1.83 J/m², with a bare ionisation energy of 7.24 eV for HfO₂ and O–Ti nearest across (its joined cell's furthest atom, of O, moved 2.22 Å; less sure, for a rearranged joined cell and the start of a reaction or of mixing)", "another pair of endings ties with the first, in this ranking or in the potential's alone, so its values could have come first"], "bonding": "shortest distance across 1.94 Å (O–Ti, the film's atom first); contacts within 1.17 times their covalent radii and 0.7 Å of both atoms' shortest: O–Ti 1.5 per nm² at 1.94 Å, Hf–O 4.4 per nm² at 2.00–2.06 Å, O–Ba 4.4 per nm² at 2.76–3.12 Å", "structure": {"cell_A": [[4.038, 5.623, 0.0], [-8.076, 5.623, 0.0], [0.0, 0.0, 51.84]], "symbols": "O Ba Ti O O O Ba Ti O O O Ba Ti O O O Ba Ti O O O Ba Ti O O O Ba Ti O O O Ba Ti O O O Ba Ti O O O Ba Ti O O O Ba Ti O O O Ba Ti O O O Ba Ti O O O Ba Ti O O O Ba Ti O O O Ba Ti O O O Ba Ti O O O Ba Ti O O O Ba Ti O O O Ba Ti O O O Ba Ti O O O Ba Ti O O O O O Hf Hf O O Hf Hf O O O O O O Hf Hf O O Hf Hf O O O O O O Hf Hf O O Hf Hf O O O O O O Hf Hf O O Hf Hf O O O O O O Hf Hf O O Hf Hf O O O O O O Hf Hf O O Hf Hf O O O O O O Hf Hf O O Hf Hf O O O O O O Hf Hf O O Hf Hf O O O O O O Hf Hf O O Hf Hf O O O O O O Hf Hf O O Hf Hf O O O", "substrate_atoms": 105, "positions_from_the_learned_potential_A": [[-2.06, 7.02, 6.57], [-4.04, 5.62, 7.59], [-1.98, 8.22, 7.83], [-4.11, 2.93, 7.75], [-6.12, 4.35, 9.08], [-2.05, 7.08, 9.24], [-4.02, 8.41, 10.59], [-1.93, 5.54, 10.55], [-0.09, 5.61, 10.54], [-2.06, 7.03, 11.97], [-2.06, 9.84, 11.97], [-4.03, 5.62, 13.38], [-1.95, 8.43, 13.38], [-0.08, 8.43, 13.38], [-2.06, 9.84, 14.78], [-2.06, 7.03, 14.78], [-4.03, 8.43, 16.19], [-1.95, 5.62, 16.19], [-0.08, 5.62, 16.19], [-2.06, 7.03, 17.6], [-2.06, 9.84, 17.6], [-4.03, 5.62, 19.0], [-1.95, 8.43, 19.0], [-0.08, 8.43, 19.0], [-2.06, 9.82, 20.38], [-2.09, 7.02, 20.44], [-4.06, 8.45, 21.81], [-1.98, 5.59, 21.78], [-0.15, 5.63, 21.81], [-2.17, 6.93, 23.35], [-2.04, 9.85, 23.17], [-3.9, 5.43, 24.79], [-1.94, 8.51, 24.37], [-0.13, 8.38, 24.52], [-2.2, 9.41, 25.93], [-6.1, 7.02, 6.57], [-4.04, 11.24, 7.59], [-6.02, 8.22, 7.83], [-4.11, 8.55, 7.75], [1.96, 4.35, 9.08], [-6.09, 7.08, 9.24], [0.02, 2.79, 10.59], [-5.97, 5.54, 10.55], [-4.13, 5.61, 10.54], [-6.1, 7.03, 11.97], [1.97, 4.22, 11.97], [-8.06, 5.62, 13.38], [-5.99, 8.43, 13.38], [-4.12, 8.43, 13.38], [1.97, 4.22, 14.78], [-6.1, 7.03, 14.78], [0.01, 2.81, 16.19], [-5.99, 5.62, 16.19], [-4.12, 5.62, 16.19], [-6.1, 7.03, 17.6], [1.97, 4.22, 17.6], [-8.06, 5.62, 19.0], [-5.99, 8.43, 19.0], [-4.12, 8.43, 19.0], [1.98, 4.19, 20.4], [-6.09, 7.01, 20.42], [0.03, 2.8, 21.81], [-5.97, 5.7, 21.84], [-4.13, 5.61, 21.83], [-6.07, 6.98, 23.27], [1.91, 4.29, 23.24], [-7.99, 5.61, 25.04], [-5.95, 8.35, 24.77], [-4.19, 8.6, 24.48], [-5.59, 7.03, 26.0], [1.97, 7.02, 6.57], [-0.0, 5.62, 7.59], [-1.98, 2.59, 7.83], [-0.07, 2.93, 7.75], [-2.08, 4.35, 9.08], [-2.05, 1.46, 9.24], [0.02, 8.41, 10.59], [2.1, 5.54, 10.55], [3.95, 5.61, 10.54], [1.97, 7.03, 11.97], [-2.06, 4.22, 11.97], [0.01, 5.62, 13.38], [-1.95, 2.81, 13.38], [-0.08, 2.81, 13.38], [-2.06, 4.22, 14.78], [1.97, 7.03, 14.78], [-4.03, 2.81, 16.19], [2.09, 5.62, 16.19], [3.95, 5.62, 16.19], [1.97, 7.03, 17.6], [-2.06, 4.22, 17.6], [0.01, 5.62, 19.0], [-1.95, 2.81, 19.0], [-0.08, 2.81, 19.0], [-2.08, 4.23, 20.41], [1.98, 7.05, 20.35], [-3.99, 2.8, 21.75], [2.14, 5.59, 21.9], [3.98, 5.61, 21.83], [1.94, 7.02, 23.12], [-2.05, 4.17, 23.25], [-0.01, 5.63, 24.53], [-1.86, 2.73, 24.58], [-0.07, 2.58, 24.49], [1.83, 6.91, 25.8], [0.61, 3.62, 44.71], [0.27, 8.12, 45.27], [-1.55, 4.97, 44.59], [2.65, 4.35, 44.46], [0.55, 1.47, 44.38], [2.48, 6.46, 44.28], [-0.1, 6.45, 43.15], [-0.41, 4.33, 43.05], [1.75, 6.98, 42.55], [-0.23, 2.28, 42.53], [1.66, 4.63, 42.51], [-2.5, 3.42, 42.72], [2.69, 6.28, 40.9], [-0.81, 5.06, 41.05], [0.54, 7.5, 40.79], [0.63, 1.24, 40.79], [2.6, 4.13, 40.66], [0.9, 3.1, 40.13], [-1.85, 3.29, 39.65], [1.65, 7.02, 39.07], [-0.28, 4.27, 38.93], [1.74, 4.98, 38.79], [-0.31, 1.13, 38.74], [-0.36, 6.33, 38.72], [0.5, 3.31, 37.24], [-2.59, 2.18, 37.22], [-1.55, 4.61, 37.16], [2.48, 3.92, 37.03], [0.52, 1.21, 36.89], [2.93, 5.72, 36.31], [0.08, 5.98, 35.93], [-0.45, 4.09, 35.35], [1.65, 6.97, 35.21], [-0.36, 2.06, 35.07], [1.63, 3.83, 35.02], [-2.46, 3.41, 35.0], [2.44, 6.01, 33.52], [-0.65, 4.87, 33.5], [0.39, 7.3, 33.44], [0.38, 1.0, 33.31], [2.45, 3.91, 33.17], [0.79, 2.82, 32.58], [-2.16, 3.21, 31.95], [1.44, 6.82, 31.58], [-0.37, 3.97, 31.32], [1.67, 4.8, 31.38], [-0.58, 1.22, 31.17], [-0.51, 6.01, 31.1], [0.62, 3.35, 29.52], [1.13, 7.61, 29.61], [-1.66, 4.33, 29.31], [2.62, 3.71, 29.68], [0.37, 1.01, 29.35], [2.59, 5.48, 28.76], [-0.24, 5.95, 27.81], [-0.28, 3.91, 27.45], [1.59, 6.78, 27.76], [-0.57, 1.98, 27.8], [1.33, 3.96, 26.25], [-1.74, 3.99, 26.1], [-3.43, 6.43, 44.71], [-3.76, 10.94, 45.27], [-5.59, 7.78, 44.59], [-1.39, 7.17, 44.46], [-3.48, 4.28, 44.38], [-1.56, 9.27, 44.28], [-4.14, 9.26, 43.15], [-4.45, 7.14, 43.05], [-2.28, 9.79, 42.55], [-4.27, 5.09, 42.53], [-2.38, 7.44, 42.51], [-6.53, 6.23, 42.72], [-1.35, 9.09, 40.9], [-4.85, 7.87, 41.05], [-3.5, 10.32, 40.79], [-3.41, 4.05, 40.79], [-1.44, 6.94, 40.66], [-3.14, 5.91, 40.13], [-5.89, 6.1, 39.65], [-2.38, 9.83, 39.07], [-4.32, 7.08, 38.93], [-2.3, 7.79, 38.79], [-4.35, 3.94, 38.74], [-4.4, 9.14, 38.72], [-3.54, 6.12, 37.24], [-6.62, 4.99, 37.22], [-5.59, 7.42, 37.16], [-1.56, 6.73, 37.03], [-3.52, 4.02, 36.89], [-1.11, 8.53, 36.31], [-3.96, 8.79, 35.93], [-4.49, 6.9, 35.35], [-2.38, 9.78, 35.21], [-4.4, 4.87, 35.07], [-2.41, 6.64, 35.02], [-6.5, 6.22, 35.0], [-1.6, 8.82, 33.52], [-4.69, 7.69, 33.5], [-3.65, 10.12, 33.44], [-3.66, 3.81, 33.31], [-1.58, 6.72, 33.17], [-3.22, 5.62, 32.71], [-6.2, 5.93, 32.11], [-2.6, 9.55, 31.68], [-4.45, 6.73, 31.55], [-2.43, 7.55, 31.44], [-4.6, 4.02, 31.33], [-4.61, 8.76, 31.4], [-3.59, 5.98, 29.81], [-3.29, 10.23, 29.89], [-5.72, 7.16, 29.69], [-1.68, 6.45, 29.28], [-3.67, 3.9, 29.55], [-1.33, 8.41, 29.18], [-4.5, 8.74, 28.01], [-4.78, 6.64, 27.86], [-2.52, 9.33, 27.86], [-4.41, 4.6, 27.79], [-2.76, 6.96, 27.53], [-6.79, 5.73, 27.75]], "relaxed_positions_A": [[-2.06, 7.02, 6.57], [-4.04, 5.62, 7.59], [-1.98, 8.22, 7.83], [-4.11, 2.93, 7.75], [-6.12, 4.35, 9.08], [-2.05, 7.08, 9.24], [-4.02, 8.41, 10.59], [-1.93, 5.54, 10.55], [-0.09, 5.61, 10.54], [-2.06, 7.03, 11.97], [-2.06, 9.84, 11.97], [-4.03, 5.62, 13.38], [-1.95, 8.43, 13.38], [-0.08, 8.43, 13.38], [-2.06, 9.84, 14.78], [-2.06, 7.03, 14.78], [-4.03, 8.43, 16.19], [-1.95, 5.62, 16.19], [-0.08, 5.62, 16.19], [-2.06, 7.03, 17.6], [-2.06, 9.84, 17.6], [-4.03, 5.62, 19.0], [-1.95, 8.43, 19.0], [-0.08, 8.43, 19.0], [-2.06, 9.86, 20.41], [-2.08, 7.07, 20.43], [-4.04, 8.44, 21.76], [-1.98, 5.6, 21.84], [-0.13, 5.63, 21.82], [-2.14, 6.96, 23.34], [-2.07, 9.9, 23.19], [-3.96, 5.52, 24.94], [-2.01, 8.57, 24.42], [-0.18, 8.46, 24.57], [-2.36, 9.5, 25.96], [-6.1, 7.02, 6.57], [-4.04, 11.24, 7.59], [-6.02, 8.22, 7.83], [-4.11, 8.55, 7.75], [1.96, 4.35, 9.08], [-6.09, 7.08, 9.24], [0.02, 2.79, 10.59], [-5.97, 5.54, 10.55], [-4.13, 5.61, 10.54], [-6.1, 7.03, 11.97], [1.97, 4.22, 11.97], [-8.06, 5.62, 13.38], [-5.99, 8.43, 13.38], [-4.12, 8.43, 13.38], [1.97, 4.22, 14.78], [-6.1, 7.03, 14.78], [0.01, 2.81, 16.19], [-5.99, 5.62, 16.19], [-4.12, 5.62, 16.19], [-6.1, 7.03, 17.6], [1.97, 4.22, 17.6], [-8.06, 5.62, 19.0], [-5.99, 8.43, 19.0], [-4.12, 8.43, 19.0], [1.97, 4.18, 20.41], [-6.1, 7.02, 20.41], [-0.0, 2.83, 21.8], [-5.97, 5.62, 21.74], [-4.14, 5.63, 21.81], [-6.13, 7.01, 23.21], [1.95, 4.29, 23.32], [-8.07, 5.71, 25.02], [-5.94, 8.28, 24.49], [-4.14, 8.47, 24.41], [-5.8, 7.21, 25.99], [1.97, 7.02, 6.57], [-0.0, 5.62, 7.59], [-1.98, 2.59, 7.83], [-0.07, 2.93, 7.75], [-2.08, 4.35, 9.08], [-2.05, 1.46, 9.24], [0.02, 8.41, 10.59], [2.1, 5.54, 10.55], [3.95, 5.61, 10.54], [1.97, 7.03, 11.97], [-2.06, 4.22, 11.97], [0.01, 5.62, 13.38], [-1.95, 2.81, 13.38], [-0.08, 2.81, 13.38], [-2.06, 4.22, 14.78], [1.97, 7.03, 14.78], [-4.03, 2.81, 16.19], [2.09, 5.62, 16.19], [3.95, 5.62, 16.19], [1.97, 7.03, 17.6], [-2.06, 4.22, 17.6], [0.01, 5.62, 19.0], [-1.95, 2.81, 19.0], [-0.08, 2.81, 19.0], [-2.08, 4.23, 20.41], [1.98, 7.04, 20.38], [-3.99, 2.8, 21.8], [2.14, 5.65, 21.89], [3.96, 5.62, 21.82], [1.99, 7.05, 23.14], [-2.1, 4.23, 23.22], [-0.01, 5.64, 24.56], [-1.9, 2.83, 24.67], [-0.06, 2.77, 24.6], [1.78, 7.03, 25.81], [0.27, 3.8, 44.82], [-0.06, 8.3, 45.38], [-1.88, 5.15, 44.7], [2.31, 4.53, 44.57], [0.22, 1.64, 44.49], [2.14, 6.64, 44.39], [-0.44, 6.63, 43.26], [-0.75, 4.51, 43.16], [1.42, 7.16, 42.66], [-0.57, 2.46, 42.64], [1.32, 4.81, 42.62], [-2.83, 3.6, 42.83], [2.35, 6.46, 41.01], [-1.15, 5.23, 41.16], [0.2, 7.68, 40.9], [0.3, 1.41, 40.9], [2.26, 4.31, 40.77], [0.56, 3.27, 40.24], [-2.19, 3.46, 39.76], [1.32, 7.2, 39.18], [-0.62, 4.45, 39.04], [1.41, 5.16, 38.9], [-0.65, 1.31, 38.85], [-0.7, 6.51, 38.83], [0.16, 3.49, 37.35], [-2.92, 2.36, 37.33], [-1.89, 4.79, 37.27], [2.14, 4.1, 37.14], [0.18, 1.39, 37.0], [2.59, 5.89, 36.42], [-0.25, 6.16, 36.04], [-0.78, 4.27, 35.46], [1.32, 7.15, 35.32], [-0.7, 2.24, 35.18], [1.29, 4.01, 35.13], [-2.8, 3.59, 35.11], [2.1, 6.19, 33.63], [-0.98, 5.05, 33.61], [0.05, 7.48, 33.55], [0.04, 1.17, 33.42], [2.12, 4.09, 33.28], [0.47, 3.0, 32.73], [-2.49, 3.38, 32.08], [1.11, 7.01, 31.61], [-0.7, 4.13, 31.5], [1.33, 4.97, 31.53], [-0.88, 1.44, 31.31], [-0.88, 6.17, 31.25], [0.23, 3.54, 29.68], [0.73, 7.78, 29.72], [-2.05, 4.58, 29.41], [2.26, 3.9, 29.78], [-0.02, 1.24, 29.42], [2.24, 5.76, 29.12], [-0.74, 6.31, 28.02], [-0.82, 4.2, 27.75], [1.22, 6.66, 27.74], [-1.1, 2.22, 27.96], [0.94, 4.74, 26.99], [-1.91, 4.2, 26.04], [-3.77, 6.61, 44.82], [-4.1, 11.11, 45.38], [-5.92, 7.96, 44.7], [-1.72, 7.34, 44.57], [-3.82, 4.46, 44.49], [-1.9, 9.45, 44.39], [-4.47, 9.44, 43.26], [-4.78, 7.32, 43.16], [-2.62, 9.97, 42.66], [-4.6, 5.27, 42.64], [-2.72, 7.62, 42.62], [-6.87, 6.41, 42.83], [-1.68, 9.27, 41.01], [-5.18, 8.05, 41.16], [-3.84, 10.49, 40.9], [-3.74, 4.23, 40.9], [-1.78, 7.12, 40.77], [-3.47, 6.09, 40.24], [-6.23, 6.28, 39.76], [-2.72, 10.01, 39.18], [-4.66, 7.26, 39.04], [-2.63, 7.97, 38.9], [-4.68, 4.12, 38.85], [-4.74, 9.32, 38.83], [-3.87, 6.3, 37.35], [-6.96, 5.17, 37.33], [-5.92, 7.6, 37.27], [-1.89, 6.91, 37.14], [-3.86, 4.2, 37.0], [-1.45, 8.71, 36.42], [-4.29, 8.97, 36.04], [-4.82, 7.08, 35.46], [-2.72, 9.96, 35.32], [-4.73, 5.05, 35.18], [-2.75, 6.82, 35.13], [-6.84, 6.4, 35.11], [-1.94, 9.0, 33.63], [-5.02, 7.86, 33.61], [-3.99, 10.29, 33.55], [-3.99, 3.99, 33.42], [-1.92, 6.9, 33.28], [-3.57, 5.8, 32.81], [-6.52, 6.09, 32.23], [-2.94, 9.74, 31.75], [-4.81, 6.92, 31.65], [-2.76, 7.73, 31.53], [-4.93, 4.15, 31.45], [-4.94, 8.94, 31.48], [-3.98, 6.15, 29.94], [-3.61, 10.45, 29.98], [-6.09, 7.36, 29.75], [-2.07, 6.72, 29.54], [-4.05, 4.06, 29.63], [-1.77, 8.68, 29.31], [-4.88, 9.0, 28.07], [-5.15, 6.87, 27.92], [-2.88, 9.52, 27.9], [-4.78, 4.82, 27.87], [-3.16, 7.21, 27.68], [-7.22, 5.93, 27.74]], "largest_force_eV_per_A": 0.046}, "notes_on_the_results": {"warnings": ["BaTiO₃'s bare levels, and so the dipole, are those of its partly filled plane, and may be far from a real surface's. So may the line-up, where the crystals hardly bond.", "In the slab of HfO₂, the elements' potentials have shifted from the bulk's by amounts that differ by 0.36 eV, and their mean places its edges.", "The joined cell has rearranged, moving an atom of O in BaTiO₃ by 2.5 Å and an atom of O in HfO₂ by 2.1 Å, and another search could end elsewhere.", "The crystals have begun to react or mix, and the values include that. These atoms have lost at least half of their shortest bonds to their own crystal, and are bonded to the other: 1 O of HfO₂ (from Hf to Ti).", "Alone, the slab of HfO₂ has rearranged, moving an atom of O by 1.5 Å, much as in the joined cell. Its bare levels are that slab's, and the work is measured against it."]}, "run_times": ["structure search with the learned potential PET-MAD and D3 (225 atoms): 918 s on 16 vCPUs (AMD EPYC).", "r²SCAN+rVV10 potentials and edges of a bulk crystal in our DFT code, 2 runs (5 to 12 atoms): 7 to 10 s each on 16 vCPUs (Intel Xeon).", "HSE06 band edges of a bulk crystal in our DFT code, 2 runs (5 to 12 atoms): 11 to 14 s each on 16 vCPUs (AMD EPYC, Intel Xeon).", "r²SCAN+rVV10 relaxation of a slab in our DFT code, 5 runs (105 to 225 atoms): 60 to 1,988 s each on 16 vCPUs (AMD EPYC, Intel Xeon).", "r²SCAN+rVV10 single point of a slab in our DFT code, 5 runs (105 to 225 atoms): 52 to 304 s each on 16 vCPUs (AMD EPYC)."]}